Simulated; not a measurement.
{"material": "P6₃mc InN(10-10) on P-3m1 La₂O₃(0001)", "family": "junctions of semiconductors and insulators", "design": {"substrate": "La2O3", "film": "InN", "fit": 1}, "method": "One abrupt interface between two stoichiometric slabs in vacuum, at 0 K, with the film strained to the substrate. Indices are on the axes of each space group's standard setting. Each crystal was relaxed beforehand in r²SCAN+rVV10 in VASP. The learned potential PET-MAD ranked its faces and endings, and with D3 chose the arrangement, and but for magnetic metals and some other magnets set the film's thinning and inner displacements and each slab's far face, which DFT holds as they are. r²SCAN+rVV10 in our DFT code (PAW, 480 eV, dipole correction) relaxed up to 6 Å on each side of the interface, and the same atoms of each slab alone, for up to three pairs of endings. The values are those of the pair with the highest work of separation less the cost of its two cuts, which is the potential's less what the bare slabs gain in DFT. Band edges are those of the unstrained bulk crystals in HSE06, plus any spin–orbit shift from r²SCAN in VASP, lined up by the atoms' potentials in each slab's middle, and followed to the interface along any field there.", "check_against_measurements": {"summary": "The valence offsets were compared with published measurements on 103 pairs, whatever face was measured, and the conduction offsets on 40, many of them derived from measured gaps. They were 0.91 and 0.93 eV off (root mean square). Half of the valence offsets were within 0.38 eV, but 19 missed by over 1 eV, and the worst by 3.9 eV. Sorted afterwards, those with a face that is said to be made neutral by a partly filled plane, or with a warning of a field, did no better than predicting no change, and those with a gap of over 6 eV were about 1.2 eV off. The work and the dipole are unchecked. About a fifth of the library was added after this comparison: most of its magnets, ordered alloys and semimetals, every crystal of over 24 atoms, and those with Pr, Nd or a noble gas.", "properties": {"valence offset": {"bar": "missed, with a mean error in a change of 0.92 eV, against a bar of 0.35 and 1.76 for predicting no change", "least_change_taken_as_resolved": "0.95 eV"}, "conduction offset": {"bar": "missed, with a mean error in a change of 0.70 eV, against a bar of 0.35 and 1.42 for predicting no change", "least_change_taken_as_resolved": "0.95 eV"}}}, "warnings": ["Nothing tests how far the two crystals would react in time, or whether this interface could be grown. Other faces, endings or oxygen contents can give very different values."], "caution": "Some of these results are doubtful; see the notes after them.", "substrate": {"formula": "La2O3", "space_group": "P-3m1", "lattice_lengths_A": [3.924, 3.924, 6.077], "face": "(0001)", "cells_in_the_ending": 1, "outer_planes_before_relaxing": "O, La at 0.7 Å, O at 2.1 Å", "on_the_relaxed_bare_face": "each element's outermost atom lies at a depth of 0.0 Å for O and 0.6 Å for La", "hse06_gap_eV": 5.27, "r2scan_rvv10_gap_without_spin_orbit_coupling_eV": 4.18, "spin_orbit_coupling_included": true, "bare_ionisation_energy_eV": 6.37, "bare_electron_affinity_eV": 1.09}, "film": {"formula": "InN", "space_group": "P6_3mc", "lattice_lengths_A": [3.54, 3.54, 5.723], "face": "(10-10)", "cells_in_the_ending": 1, "outer_planes_before_relaxing": "InN, InN at 1.0 Å", "on_the_relaxed_bare_face": "each element's outermost atom lies at a depth of 0.0 Å for N and 0.3 Å for In", "note": "The lattice lengths are the unstrained crystal's, and the bare levels the strained film's.", "hse06_gap_eV": 0.68, "r2scan_rvv10_gap_without_spin_orbit_coupling_eV": 0.04, "spin_orbit_coupling_included": true, "bare_ionisation_energy_eV": 5.99, "bare_electron_affinity_eV": 5.3}, "fit": "2 cells of InN(10-10) on 3 of La₂O₃(0001), with [1-213] along [1-100], in 40.0 Å² and 109 atoms; the film is strained by +2.9% and −4.0% in the plane and +0.9% along its normal", "values": {"valence_offset_eV": 1.3, "conduction_offset_eV": -3.29, "work_of_separation_J_per_m2": 1.44, "shortest_distance_across_A": 2.14, "interface_dipole_eV": 0.92, "alignment": "straddling (type I), with the lower conduction edge in InN and the higher valence edge in InN"}, "standard_errors": {}, "definitions": {"valence_offset_eV": "The film's valence edge less the substrate's.", "conduction_offset_eV": "The film's conduction edge less the substrate's.", "work_of_separation_J_per_m2": "The energy to part the interface into two relaxed slabs, with the film still strained.", "shortest_distance_across_A": "The shortest distance between an atom of the substrate and one of the film.", "interface_dipole_eV": "How far joining raises the film's levels against the substrate's, from where a common vacuum level puts them."}, "search": ["the learned potential PET-MAD, with D3's dispersion, relaxed 32 placings, and has a work of separation of 1.53 J/m² for this one", "La₂O₃ ends, before relaxing and in one cell of its face, in O, La at 0.7 Å, O at 2.1 Å", "InN ends, before relaxing and in one cell of its face, in InN, InN at 1.0 Å"], "other_endings": [], "bonding": "shortest distance across 2.14 Å (In–O, the film's atom first); contacts within 1.17 times their covalent radii and 0.7 Å of both atoms' shortest: In–O 5.0 per nm² at 2.14–2.17 Å, N–La 5.0 per nm² at 2.53–3.21 Å", "structure": {"cell_A": [[0.0, 6.797, 0.0], [-5.886, -3.398, 0.0], [0.0, 0.0, 56.0]], "symbols": "O La O La O O La O La O O La O La O O La O La O O La O La O O La O La O O La O La O O La O La O O La O La O In N In N In N In N In N In N In N In N In N In N In N In N In N In N In N In N In N In N In N In N In N In N In N In N In N In N In N In N In N In N In N In N", "substrate_atoms": 45, "positions_from_the_learned_potential_A": [[-3.93, 2.26, 7.32], [-1.96, 1.13, 7.95], [-3.92, 0.01, 9.48], [-3.93, 2.26, 10.98], [-1.96, 1.13, 11.65], [-3.92, 2.27, 13.41], [-1.96, 1.13, 14.07], [-3.92, 0.0, 15.56], [-3.92, 2.27, 17.05], [-1.96, 1.13, 17.71], [-3.98, 2.18, 19.52], [-1.91, 1.15, 20.18], [-3.39, -0.2, 22.08], [-3.81, 2.23, 23.05], [-1.68, 1.52, 24.04], [-0.0, 2.26, 7.32], [-3.93, 4.53, 7.95], [-5.88, -3.39, 9.48], [-0.0, 2.26, 10.98], [-3.92, 4.53, 11.65], [-0.0, 2.27, 13.41], [-3.92, -2.27, 14.07], [0.0, 0.0, 15.56], [-0.0, 2.27, 17.05], [-3.92, -2.27, 17.71], [-5.85, -1.07, 19.51], [-3.87, 4.49, 20.16], [-5.66, -2.9, 21.75], [-5.58, -1.09, 23.17], [-3.85, 4.3, 24.19], [-1.96, 5.66, 7.32], [-0.0, 4.53, 7.95], [-1.96, 3.4, 9.48], [-1.96, 5.66, 10.98], [-5.88, 1.13, 11.65], [-1.96, 5.66, 13.41], [-0.0, 4.53, 14.07], [-1.96, 3.4, 15.56], [-1.96, 5.66, 17.05], [-0.0, 4.53, 17.71], [-1.93, 5.68, 19.49], [-0.08, 4.54, 20.19], [-2.28, 3.16, 21.53], [-1.86, -1.04, 23.65], [-0.01, 4.57, 22.65], [-5.87, 0.67, 48.35], [-3.93, 4.03, 48.68], [-5.77, -2.55, 47.7], [-0.96, 5.77, 47.59], [-4.31, -0.02, 45.51], [-2.45, 3.21, 45.6], [-4.29, 3.41, 44.53], [-5.38, 1.52, 44.5], [-5.77, 0.85, 42.48], [-3.92, 4.06, 42.49], [-5.77, -2.55, 41.42], [-0.97, 5.76, 41.41], [-4.3, -0.0, 39.39], [-2.45, 3.21, 39.4], [-4.3, 3.4, 38.33], [-5.39, 1.51, 38.32], [-5.77, 0.85, 36.3], [-3.92, 4.06, 36.31], [-5.77, -2.55, 35.23], [-0.97, 5.76, 35.22], [-4.3, -0.0, 33.2], [-2.45, 3.21, 33.22], [-4.3, 3.4, 32.14], [-5.39, 1.51, 32.13], [-5.76, 0.85, 30.12], [-3.92, 4.08, 30.12], [-5.78, -2.53, 29.08], [-0.95, 5.76, 29.05], [-4.34, 0.03, 26.93], [-2.44, 3.19, 27.08], [-4.32, 3.45, 26.13], [-5.36, 1.57, 25.77], [-2.93, -1.03, 48.35], [-0.99, 2.34, 48.68], [-2.83, 2.55, 47.7], [-3.91, 0.67, 47.59], [-1.36, 5.08, 45.51], [-5.39, -1.89, 45.6], [-1.35, 1.72, 44.53], [-2.44, -0.18, 44.5], [-2.83, -0.85, 42.48], [-0.97, 2.36, 42.49], [-2.83, 2.55, 41.42], [-3.92, 0.66, 41.41], [-1.36, 5.1, 39.39], [-5.39, -1.89, 39.4], [-1.36, 1.7, 38.33], [-2.45, -0.19, 38.32], [-2.83, -0.85, 36.3], [-0.97, 2.36, 36.31], [-2.83, 2.55, 35.23], [-3.92, 0.66, 35.22], [-1.36, 5.1, 33.2], [-5.39, -1.89, 33.22], [-1.36, 1.7, 32.14], [-2.45, -0.19, 32.13], [-2.82, -0.84, 30.1], [-0.98, 2.37, 30.13], [-2.85, 2.53, 29.11], [-3.93, 0.65, 29.0], [-1.27, 5.03, 27.05], [-5.47, -1.83, 27.03], [-1.54, 1.5, 26.17], [-2.48, -0.39, 25.99]], "relaxed_positions_A": [[-3.93, 2.26, 7.32], [-1.96, 1.13, 7.95], [-3.92, 0.01, 9.48], [-3.93, 2.26, 10.98], [-1.96, 1.13, 11.65], [-3.92, 2.27, 13.41], [-1.96, 1.13, 14.07], [-3.92, 0.0, 15.56], [-3.92, 2.27, 17.05], [-1.96, 1.13, 17.71], [-3.98, 2.19, 19.54], [-1.91, 1.15, 20.18], [-3.42, -0.17, 22.07], [-3.83, 2.24, 23.04], [-1.69, 1.51, 24.06], [-0.0, 2.26, 7.32], [-3.93, 4.53, 7.95], [-5.88, -3.39, 9.48], [-0.0, 2.26, 10.98], [-3.92, 4.53, 11.65], [0.0, 2.27, 13.41], [-3.92, -2.27, 14.07], [0.0, 0.0, 15.56], [0.0, 2.27, 17.05], [-3.92, -2.27, 17.71], [-5.85, -1.07, 19.53], [-3.87, 4.49, 20.15], [-5.68, -2.96, 21.74], [-5.63, -1.09, 23.13], [-3.87, 4.32, 24.19], [-1.96, 5.66, 7.32], [-0.0, 4.53, 7.95], [-1.96, 3.4, 9.48], [-1.96, 5.66, 10.98], [-5.88, 1.13, 11.65], [-1.96, 5.66, 13.41], [0.0, 4.53, 14.07], [-1.96, 3.4, 15.56], [-1.96, 5.66, 17.05], [0.0, 4.53, 17.71], [-1.94, 5.68, 19.49], [-0.08, 4.55, 20.2], [-2.24, 3.17, 21.55], [-1.88, -1.04, 23.63], [-0.03, 4.58, 22.72], [-5.87, 0.66, 48.37], [-3.93, 4.03, 48.7], [-5.77, -2.55, 47.71], [-0.96, 5.77, 47.61], [-4.31, -0.02, 45.53], [-2.45, 3.2, 45.62], [-4.29, 3.41, 44.54], [-5.38, 1.52, 44.52], [-5.77, 0.85, 42.5], [-3.92, 4.06, 42.51], [-5.77, -2.55, 41.44], [-0.97, 5.76, 41.43], [-4.3, -0.0, 39.41], [-2.45, 3.21, 39.42], [-4.3, 3.39, 38.34], [-5.39, 1.51, 38.33], [-5.77, 0.85, 36.31], [-3.92, 4.06, 36.32], [-5.77, -2.55, 35.25], [-0.97, 5.76, 35.24], [-4.3, -0.0, 33.22], [-2.45, 3.21, 33.23], [-4.3, 3.39, 32.16], [-5.39, 1.51, 32.15], [-5.76, 0.84, 30.13], [-3.92, 4.07, 30.14], [-5.78, -2.54, 29.1], [-0.95, 5.76, 29.07], [-4.34, 0.03, 26.94], [-2.43, 3.19, 27.09], [-4.32, 3.46, 26.14], [-5.34, 1.58, 25.8], [-2.93, -1.04, 48.37], [-0.99, 2.33, 48.7], [-2.82, 2.55, 47.71], [-3.9, 0.67, 47.61], [-1.36, 5.08, 45.53], [-5.39, -1.89, 45.62], [-1.35, 1.71, 44.54], [-2.44, -0.18, 44.52], [-2.83, -0.85, 42.5], [-0.97, 2.36, 42.51], [-2.83, 2.54, 41.44], [-3.92, 0.66, 41.43], [-1.36, 5.09, 39.41], [-5.39, -1.89, 39.42], [-1.36, 1.7, 38.34], [-2.45, -0.19, 38.33], [-2.83, -0.85, 36.31], [-0.97, 2.36, 36.32], [-2.83, 2.54, 35.25], [-3.92, 0.66, 35.24], [-1.36, 5.09, 33.22], [-5.39, -1.89, 33.23], [-1.36, 1.7, 32.16], [-2.45, -0.19, 32.15], [-2.82, -0.84, 30.11], [-0.98, 2.37, 30.15], [-2.85, 2.53, 29.11], [-3.93, 0.65, 29.02], [-1.26, 5.02, 27.05], [-5.48, -1.83, 27.06], [-1.54, 1.49, 26.19], [-2.48, -0.4, 26.01]], "largest_force_eV_per_A": 0.045}, "notes_on_the_results": {"warnings": ["r²SCAN all but closes InN's gap, so its edges are less sure."]}, "run_times": ["structure search with the learned potential PET-MAD and D3 (109 atoms): 147 s on 16 vCPUs (Intel Xeon).", "r²SCAN+rVV10 potentials and edges of a bulk crystal in our DFT code, 2 runs (4 to 5 atoms): 4 to 6 s each on 16 vCPUs (AMD EPYC).", "HSE06 band edges of a bulk crystal in our DFT code, 2 runs (4 to 5 atoms): 6 to 7 s each on 16 vCPUs (AMD EPYC).", "r²SCAN+rVV10 relaxation of a slab in our DFT code, 3 runs (45 to 109 atoms): 53 to 391 s each on 16 vCPUs (AMD EPYC).", "r²SCAN+rVV10 single point of a slab in our DFT code, 3 runs (45 to 109 atoms): 18 to 101 s each on 16 vCPUs (AMD EPYC)."]}